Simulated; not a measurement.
{"series": "Pairs of C on a site of O with a defect on a site of Hf in polar orthorhombic HfO2, at the charge +1", "what_changes": "the partner", "about": "These values are gathered from the members' own records, and the series may have further members that aren't given here. A pair of members is compared in the methods that have both. The methods disagree on it if two put it in opposite orders, each by more than any stated margin, and it's otherwise too close to tell if one is within that margin. Signs are counted likewise. A percentage is null where the mean size is within the margin. Agreement between methods doesn't show that they're right.", "quantities": [{"quantity": "the relaxation volume with the Fermi level tied to the conduction band's edge, in Å³", "methods_and_checks": ["Plane-wave PAW DFT, from supercells' stresses, with each method on its own lattice. Against measurements, and as a share of their mean size, HSE06 missed the volumes of 12 dopants in Si, Ge, GaAs and diamond by 20% on average, the pressure shifts of 16 levels in Si, Ge, GaAs and InP by 19%, and the traceless dipoles of 6 defects in Si and diamond by 26%, with every clear sign right. Most of those levels' shifts are largely the band's own. No other host was checked, and so no oxide or nitride."], "members": [{"member": "La on a site of Hf", "HSE06": 18.5, "DD-r²SCAN": 18.2, "r²SCAN": 18.4}, {"member": "Mg on a site of Hf", "HSE06": 3.0, "DD-r²SCAN": 3.1, "r²SCAN": 3.4}, {"member": "Si on a site of Hf", "HSE06": 0.5, "DD-r²SCAN": 0.7, "r²SCAN": 0.7}, {"member": "Sr on a site of Hf", "HSE06": 17.2, "DD-r²SCAN": 17.1, "r²SCAN": 17.5}, {"member": "Y on a site of Hf", "HSE06": 12.2, "DD-r²SCAN": 12.5, "r²SCAN": 12.9}], "agreement": {"margin": 0.7, "all methods": {"on_each_member's_sign": {"agree": 4, "disagree": 0, "too_close_to_tell": 1}, "on_each_pair's_order": {"agree": 10, "disagree": 0}}, "DD-r²SCAN against HSE06": {"on_each_member's_sign": {"agree": 4, "disagree": 0, "too_close_to_tell": 1}, "on_each_pair's_order": {"agree": 10, "disagree": 0}, "mean_difference": 0.04, "mean_absolute_difference_as_percent_of_the_mean_size": 1.9, "mean_absolute_difference_in_changes_between_members_as_percent_of_their_mean_size": 3.0}, "r²SCAN against HSE06": {"on_each_member's_sign": {"agree": 4, "disagree": 0, "too_close_to_tell": 1}, "on_each_pair's_order": {"agree": 10, "disagree": 0}, "mean_difference": 0.3, "mean_absolute_difference_as_percent_of_the_mean_size": 3.3, "mean_absolute_difference_in_changes_between_members_as_percent_of_their_mean_size": 3.6}}}]}